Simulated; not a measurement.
{"property": "local vibrational modes of a defect", "host": "quartz-type GeO₂", "formula": "GeO2", "defect": "Hf on a site of Ge paired with Si on a site of Ge", "symbol": "Hf_Ge–Si_Ge", "charge": "0", "space_group_of_the_host": "P3_121", "series": ["Local modes of Si on a site of Ge paired with another defect, in quartz-type GeO₂", "Local modes of Hf_Ge–Si_Ge in quartz-type GeO₂, by charge", "Local modes of Hf_Ge–Si_Ge(0) across hosts"], "method": "Every value is calculated by DFT, and not measured, in the plane-wave PAW program VASP 6.6.1, and is in the meta-GGA r²SCAN unless it's under another method's name. The cell has 72 sites, on the lattice of r²SCAN in our DFT code, with one mean-value k-point, a cutoff of 500 eV and the PAW files Ge_d, Hf_sv_GW, O_GW_new and Si. Each run began with a rough one in PBEsol. The form and spin that it starts from were the lowest at this charge in HSE06, in a search of many sites, shapes and spins in our DFT code, on an earlier build, in which this charge is stable for some Fermi levels. That leaves out states whose carrier spreads into the host's bands. Such a search misses a lower form in about 4% of cases. r²SCAN relaxed that start, and moved the light atom (Si#1) by ±0.02 Å along three axes. The other force constants began as the perfect supercell's in r²SCAN, with guessed springs for new bonds. Those that a local mode needs were then calculated, by further moves along it, until at least 95% of it lay along calculated moves. That analysis is by our own code. To compare methods, the screened hybrid HSE06 and the GGAs PBEsol and RPBE were each set to relax the defect in that cell, and to move it there along the highest of those modes, up to three (only the highest of a degenerate set), allowing for a small change in their shape. All keep that one lattice. Each method's own would change its values. There is no dispersion term, spin–orbit coupling, temperature or zero-point expansion of the lattice.", "lab_check": "For modes of heavier atoms, r²SCAN passed a check against 45 measured lines in semiconductors, with none in an oxide. It found no mode for one. Its harmonic values of the rest were 2.0% off on average and 9% at worst, and its changes between defects in one host were 8% off, with the right sign in 269 of the 270 that were over 3%. HSE06 was about 2% off, and PBEsol and RPBE 3 to 4% too low. Over both H and heavier atoms, 45 isotope shifts were 4.6% off. Most of the measured lines were read in abstracts, reviews and tables, and no mode in a gap of the host's bands was among them.", "known_error": "In 95 defects in oxides, nitrides and other crystals with wide gaps, a cell of about twice this size changed local modes by 0.5% on average and 2.6% at most, but for one that relaxed otherwise. A 2×2×2 k-mesh changed those of about 120 defects by 0.2% on average and 3% at most. Harder PAW files at 950 eV changed 115 defects' modes by 0.5% on average and 7% at most. Moving every atom changed three defects' by at most 0.2%. A mode near a band's edge can count as local in one cell and not in another, and one can be missed if it's weakly localised, above all in a gap, or if it lies mostly on a displaced neighbour. Under 1,000 cm⁻¹ HSE06's values, which come from its forces, are now and then rough. ", "definitions": "A local mode here lies outside the perfect crystal's phonon bands (over 1% above their top, or in a gap and 2.5% clear of them), and has at least 30% of its kinetic energy on the light atoms and their neighbours. The defect's other atoms may have modes of their own, which are given apart, and only where they were calculated and lie over 2% above the bands. The point group is that of the atoms within about 3 Å of the defect, to 0.05 Å. Modes that it makes degenerate are given as one, at their mean, since the cell's shape and its k-points can split them, and can lower the point group too. Wavenumbers are harmonic unless they're called anharmonic, and are for each element's commonest isotope. Whether a mode shows in infrared absorption or Raman scattering isn't calculated. A light atom's force constants and own wavenumbers are with every other atom held, along its three principal axes, and aren't lines of a spectrum. Its quartiles are those of the wavenumbers among which its kinetic energy along that axis is shared once all atoms move. Inside the host's bands these are rough, since they rest mostly on the perfect crystal's force constants, and are no sharp lines. A small v is a vacancy.", "notes": ["The perfect host's force constants were calculated with the PAW file Ge_d_GW in place of Ge_d."], "structure_in_r²SCAN": {"shape": "One Hf lies on a 4-fold site of Ge, with 4 O at 1.94 Å. One Si lies on a 4-fold site of Ge, with 4 O at 1.61 to 1.64 Å. Those two atoms are 3.24 Å apart.", "point_group": "C1", "atoms_Å": {"Si#1": "0.000 0.000 0.000", "O#2": "1.527 -0.201 0.455", "O#3": "-0.629 -1.417 -0.466", "O#4": "-0.121 1.051 -1.245", "O#5": "-0.764 0.594 1.319", "Hf#6": "2.547 0.549 1.930", "Ge#7": "-2.389 0.445 1.918", "Ge#8": "0.920 2.360 -1.733", "Ge#9": "-1.617 -1.895 -1.817"}, "largest_force_left_eV/Å": 0.009}, "electrons_in_r²SCAN": {"net_spin_μB": 0, "least_gap_within_one_spin_at_the_k_point_eV": 4.63, "energies_of_other_net_spins_above_it_unrelaxed_eV": {"2 μB": 4.65}}, "top_of_the_host's_phonon_bands_in_r²SCAN": "985 cm⁻¹, from the force constants of a perfect cell of 126 sites. Those lack the long-range field of the longest longitudinal optical waves, which may lie higher, or in a gap. Without that field a gap among the optical bands can also close, and a mode in it then isn't listed.", "local_modes": [{"r²SCAN_wavenumber_cm⁻¹": 1042, "degeneracy": 1, "lies": "6% above the host's phonon bands, but so near them that the longest longitudinal optical waves, which the cell lacks, may reach it", "shares_of_its_kinetic_energy": {"O#3": 0.4, "Si#1": 0.27, "O#2": 0.18}, "moves_for_a_longest_of_1": {"Si#1": "0.44 0.32 0.29", "O#2": "-0.62 0.01 -0.29", "O#3": "-0.49 -0.71 -0.51", "O#4": "0.00 0.03 -0.04", "O#5": "0.10 -0.03 -0.11"}, "changes_of_bonds_with_those_moves": {"Si#1–O#2": -1.14, "Si#1–O#3": 1.49, "Si#1–O#4": 0.1, "Si#1–O#5": -0.29}, "direction_of_Si#1's_move": "62° from the c axis", "isotopes_in_r²SCAN": [{"change": "³⁰Si in place of ²⁸Si at Si#1", "wavenumber_cm⁻¹": 1033, "shift_cm⁻¹": -9.0}, {"change": "¹⁸O in place of ¹⁶O at O#3", "wavenumber_cm⁻¹": 1034, "shift_cm⁻¹": -8.2}], "by_method_cm⁻¹": {"r²SCAN": 1042, "HSE06": 1063, "PBEsol": 1016, "RPBE": 999}, "methods'_range_as_%_of_their_mean": 6.2}, {"r²SCAN_wavenumber_cm⁻¹": 1024, "degeneracy": 1, "lies": "4% above the host's phonon bands, but so near them that the longest longitudinal optical waves, which the cell lacks, may reach it", "motion": "It mainly stretches O#2–Si#1.", "shares_of_its_kinetic_energy": {"O#2": 0.41, "O#3": 0.3, "Si#1": 0.14}, "moves_for_a_longest_of_1": {"Si#1": "-0.26 0.35 -0.13", "O#2": "0.89 0.04 0.46", "O#3": "-0.43 -0.57 -0.46", "O#4": "-0.02 -0.13 0.12", "O#5": "-0.12 0.03 0.10", "Ge#9": "0.04 0.02 0.05"}, "changes_of_bonds_with_those_moves": {"Si#1–O#2": 1.29, "Si#1–O#3": 0.97, "Si#1–O#4": -0.51}, "isotopes_in_r²SCAN": [{"change": "³⁰Si in place of ²⁸Si at Si#1", "wavenumber_cm⁻¹": 1020, "shift_cm⁻¹": -4.4}], "by_method_cm⁻¹": {"r²SCAN": 1024, "HSE06": 1043, "PBEsol": 998, "RPBE": 982}, "methods'_range_as_%_of_their_mean": 6.1}, {"r²SCAN_wavenumber_cm⁻¹": 1011, "degeneracy": 1, "lies": "3% above the host's phonon bands, but so near them that the longest longitudinal optical waves, which the cell lacks, may reach it", "motion": "It mainly stretches O#5–Si#1.", "shares_of_its_kinetic_energy": {"O#5": 0.59, "Si#1": 0.17, "O#4": 0.03}, "moves_for_a_longest_of_1": {"Si#1": "0.24 -0.05 -0.33", "O#2": "-0.09 -0.01 -0.05", "O#3": "-0.04 -0.03 -0.03", "O#4": "-0.04 -0.17 0.14", "O#5": "-0.73 0.19 0.65", "Ge#7": "0.05 0.01 -0.03"}, "changes_of_bonds_with_those_moves": {"Si#1–O#2": -0.24, "Si#1–O#4": -0.42, "Si#1–O#5": 1.33}, "isotopes_in_r²SCAN": [{"change": "³⁰Si in place of ²⁸Si at Si#1", "wavenumber_cm⁻¹": 1005, "shift_cm⁻¹": -5.6}, {"change": "¹⁸O in place of ¹⁶O at O#5", "no_value": "It then mixes with other modes, or no longer counts as local."}], "by_method_cm⁻¹": {"r²SCAN": 1011, "HSE06": 1034, "PBEsol": 983, "RPBE": 957}, "methods'_range_as_%_of_their_mean": 7.8}, {"r²SCAN_wavenumber_cm⁻¹": 999, "degeneracy": 1, "lies": "1% above the host's phonon bands, but so near them that the longest longitudinal optical waves, which the cell lacks, may reach it", "motion": "It's mostly a motion of other atoms, with under a tenth of its kinetic energy on Si#1.", "shares_of_its_kinetic_energy": {"O#4": 0.63, "Si#1": 0.09, "O#5": 0.09, "O#2": 0.03, "O#3": 0.03}, "moves_for_a_longest_of_1": {"Si#1": "0.02 -0.23 0.18", "O#2": "0.20 0.04 0.11", "O#3": "-0.11 -0.13 -0.11", "O#4": "0.22 0.75 -0.62", "O#5": "-0.28 0.06 0.24", "Ge#8": "-0.04 -0.04 0.02"}, "changes_of_bonds_with_those_moves": {"Si#1–O#2": 0.12, "Si#1–O#4": 1.22, "Si#1–O#5": 0.29}, "isotopes_in_r²SCAN": [{"change": "³⁰Si in place of ²⁸Si at Si#1", "no_value": "It then mixes with other modes, or no longer counts as local."}, {"change": "¹⁸O in place of ¹⁶O at O#4", "no_value": "It then mixes with other modes, or no longer counts as local."}]}, {"r²SCAN_wavenumber_cm⁻¹": 677, "degeneracy": 1, "lies": "in the gap between the host's phonon bands, from 613 to 855 cm⁻¹", "shares_of_its_kinetic_energy": {"Si#1": 0.33, "O#3": 0.23, "O#2": 0.1, "O#4": 0.09, "O#5": 0.09, "Ge#9": 0.07, "Ge#8": 0.03, "Ge#7": 0.03}, "moves_for_a_longest_of_1": {"Si#1": "-0.22 0.88 0.06", "O#2": "0.01 -0.48 -0.43", "O#3": "0.48 -0.40 0.78", "O#4": "0.58 0.26 0.00", "O#5": "-0.47 -0.39 -0.03", "Ge#7": "0.14 0.04 -0.04", "Ge#8": "-0.12 -0.12 0.06", "Ge#9": "-0.15 -0.05 -0.20"}, "changes_of_bonds_with_those_moves": {"Si#1–O#2": 0.25, "Si#1–O#3": 0.64, "Si#1–O#4": -0.41, "Si#1–O#5": -0.42}, "direction_of_Si#1's_move": "86° from the c axis", "isotopes_in_r²SCAN": [{"change": "³⁰Si in place of ²⁸Si at Si#1", "wavenumber_cm⁻¹": 669, "shift_cm⁻¹": -7.6}, {"change": "¹⁸O in place of ¹⁶O at O#3", "wavenumber_cm⁻¹": 669, "shift_cm⁻¹": -7.7}]}, {"r²SCAN_wavenumber_cm⁻¹": 667, "degeneracy": 1, "lies": "in the gap between the host's phonon bands, from 613 to 855 cm⁻¹", "shares_of_its_kinetic_energy": {"Si#1": 0.33, "O#4": 0.24, "O#5": 0.2, "Ge#8": 0.07, "Ge#7": 0.07, "O#2": 0.02}, "moves_for_a_longest_of_1": {"Si#1": "0.04 0.03 -0.88", "O#2": "-0.27 0.06 0.08", "O#3": "-0.08 -0.21 0.05", "O#4": "0.78 0.54 0.31", "O#5": "0.83 0.30 0.26", "Ge#7": "-0.24 -0.04 0.07", "Ge#8": "-0.17 -0.18 0.05", "Ge#9": "0.04 0.04 0.02"}, "changes_of_bonds_with_those_moves": {"Si#1–O#4": -0.64, "Si#1–O#5": 0.65}, "direction_of_Si#1's_move": "3° from the c axis", "isotopes_in_r²SCAN": [{"change": "³⁰Si in place of ²⁸Si at Si#1", "wavenumber_cm⁻¹": 660, "shift_cm⁻¹": -7.4}]}, {"r²SCAN_wavenumber_cm⁻¹": 396, "degeneracy": 1, "lies": "in the gap between the host's phonon bands, from 330 to 444 cm⁻¹", "shares_of_its_kinetic_energy": {"O#3": 0.21, "O#2": 0.18, "Si#1": 0.18, "O#4": 0.13, "O#5": 0.12, "Ge#9": 0.03, "Ge#8": 0.03}, "moves_for_a_longest_of_1": {"Si#1": "-0.32 -0.38 0.49", "O#2": "-0.02 0.92 -0.16", "O#3": "0.43 -0.85 0.31", "O#4": "0.49 -0.09 0.62", "O#5": "0.10 0.71 0.28", "Hf#6": "-0.03 -0.03 -0.04", "Ge#7": "0.09 -0.03 -0.03", "Ge#8": "0.08 0.14 -0.04", "Ge#9": "-0.09 0.04 -0.15"}, "changes_of_bonds_with_those_moves": {"Si#1–O#3": 0.17}, "isotopes_in_r²SCAN": [{"change": "³⁰Si in place of ²⁸Si at Si#1", "wavenumber_cm⁻¹": 393, "shift_cm⁻¹": -2.5}]}, {"r²SCAN_wavenumber_cm⁻¹": 374, "degeneracy": 1, "lies": "in the gap between the host's phonon bands, from 330 to 444 cm⁻¹", "shares_of_its_kinetic_energy": {"O#5": 0.24, "O#4": 0.21, "O#3": 0.19, "O#2": 0.11, "Si#1": 0.11}, "moves_for_a_longest_of_1": {"Si#1": "0.24 -0.38 -0.23", "O#2": "0.42 -0.20 -0.49", "O#3": "-0.54 -0.36 0.59", "O#4": "-0.39 0.58 0.59", "O#5": "-0.47 0.09 -0.88", "Hf#6": "0.02 0.03 0.05", "Ge#7": "-0.08 0.00 0.07", "Ge#8": "0.05 0.03 -0.06", "Ge#9": "0.04 0.10 -0.05"}, "isotopes_in_r²SCAN": [{"change": "³⁰Si in place of ²⁸Si at Si#1", "wavenumber_cm⁻¹": 372, "shift_cm⁻¹": -1.4}]}, {"r²SCAN_wavenumber_cm⁻¹": 365, "degeneracy": 1, "lies": "in the gap between the host's phonon bands, from 330 to 444 cm⁻¹", "shares_of_its_kinetic_energy": {"O#2": 0.24, "Si#1": 0.17, "O#5": 0.12, "O#3": 0.11, "Ge#7": 0.09, "O#4": 0.06, "Ge#9": 0.05, "Ge#8": 0.03}, "moves_for_a_longest_of_1": {"Si#1": "0.49 0.17 0.36", "O#2": "0.78 -0.06 -0.62", "O#3": "0.13 0.55 -0.39", "O#4": "0.45 -0.13 0.19", "O#5": "-0.04 0.71 -0.06", "Ge#7": "-0.27 -0.02 0.09", "Ge#8": "-0.11 -0.13 0.04", "Ge#9": "-0.09 -0.18 -0.07"}, "changes_of_bonds_with_those_moves": {"Si#1–O#5": 0.1}, "isotopes_in_r²SCAN": [{"change": "³⁰Si in place of ²⁸Si at Si#1", "wavenumber_cm⁻¹": 363, "shift_cm⁻¹": -2.1}]}], "light_atoms_in_r²SCAN": [{"atom": "Si#1", "neighbours_Å": {"O#2": 1.607, "O#3": 1.619, "O#4": 1.634, "O#5": 1.636}, "principal_axes": [{"axis": "-0.79 -0.37 -0.50", "force_constant_eV/Å²": 51.4, "own_wavenumber_cm⁻¹": 707, "quartiles_cm⁻¹": [360, 630, 1040]}, {"axis": "0.05 -0.84 0.54", "force_constant_eV/Å²": 43.7, "own_wavenumber_cm⁻¹": 651, "quartiles_cm⁻¹": [290, 670, 680]}, {"axis": "-0.61 0.40 0.68", "force_constant_eV/Å²": 42.7, "own_wavenumber_cm⁻¹": 645, "quartiles_cm⁻¹": [300, 670, 680]}]}], "bonds_by_method_Å": {"mean from Si#1 to O#2, O#3, O#4 and O#5": {"r²SCAN": 1.624, "HSE06": 1.619, "PBEsol": 1.633, "RPBE": 1.639}}, "host_crystal": {"primitive_cell_Å": ["4.9873 0.0000 0.0000", "-2.4936 4.3191 0.0000", "0.0000 0.0000 5.6746"], "supercell_matrices": {"72 sites": [[-1, -2, -1], [1, 2, -1], [2, 0, 1]]}}, "run_times": ["r²SCAN relaxation, force constants and local modes, in VASP, in the small cell (72 atoms): 5,834 s on 16 vCPUs (AMD EPYC).", "HSE06 relaxation and displacements, in VASP, in the small cell (72 atoms): 3,801 s on 32 vCPUs (AMD EPYC).", "PBEsol relaxation and displacements, in VASP, in the small cell (72 atoms): 481 s on 16 vCPUs (Intel Xeon).", "RPBE relaxation and displacements, in VASP, in the small cell (72 atoms): 641 s on 16 vCPUs (AMD EPYC).", "r²SCAN single point at another spin, in VASP, in the small cell (72 atoms): 222 s on 16 vCPUs (Intel Xeon)."]}